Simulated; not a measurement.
{"formula": "Ti5Si2P2", "space_group": "Cmce", "property": "plasma frequency and Fermi velocity", "method": {"name": "r²SCAN", "program": "The DFT code and BoltzTraP2 26.3.1", "known_error": "In our tests on 28 metals, its plasma frequencies missed the measured ones by 13% in the median and were mostly too high, most of all in the magnets Fe and FeSn, at 1.7 and 2.6 times the measured."}, "notes": ["BoltzTraP2 interpolated the bands from 6552 irreducible k-points. The sums over the Fermi surface are at 300 K, without spin–orbit coupling. The plasma frequency is Drude's, unscreened. All electrons are taken to have one mean free path λ, which isn't calculated. Correlations that make electrons heavier are left out."], "structure": {"cell": {"a": 12.469, "b": 6.605, "c": 6.531}, "sites": [["Ti", "4a", 0, 0, 0], ["Ti", "16g", 0.1393, 0.165, 0.3359], ["Si", "8f", 0, 0.1291, 0.6277], ["P", "8d", 0.201, 0, 0]], "relaxed_in": "r²SCAN", "starting_structure": "a guess, made by putting other elements into another crystal's structure, and relaxing or resizing it with learned potentials"}, "values": {"plasma_frequency_eV": 1.96, "rms_fermi_velocity_1e5_m_per_s": 2.71, "resistivity_times_mean_free_path_1e-16_ohm_m2": 37.1, "lowest_plasma_frequency_eV": 1.72, "highest_plasma_frequency_eV": 2.1, "resistivity_times_mean_free_path_along_best_axis_1e-16_ohm_m2": 33.0, "resistivity_times_mean_free_path_along_worst_axis_1e-16_ohm_m2": 46.9}, "ground_state": {"method": "r²SCAN", "program": "dft", "energy_above_hull_meV_per_atom": 0, "magnetic_order": "none"}, "notes_on_the_results": {"notes": ["The plasma frequency is 2.10 eV along a, 2.04 along b and 1.72 along c, with a root mean square of 1.96. On their own k-mesh, these sums have 0.30 states per eV and atom at the Fermi level.", "The resistivity times λ is 33.0 × 10⁻¹⁶ Ω m² along b, 34.2 along a and 46.9 along c, with a harmonic mean of 37.1."]}, "run_times": {"this_property": ["r²SCAN single point with band energies, 17 runs (18 atoms, 180 k-points): from 10 s (bands at 60 k-points) to 65 s (bands at 1,092 k-points) on 16 vCPUs (AMD EPYC), summing to 11 min.", "BoltzTraP2, band interpolation and Boltzmann transport, 5 runs (18 atoms, 12 bands): from 4 s (60 irreducible k-points) to 33 s (2,276 irreducible k-points) on 4 vCPUs (AMD EPYC), summing to 54 s.", "BoltzTraP2, band interpolation and Boltzmann transport (18 atoms, 12 bands, 6,552 irreducible k-points): 2.5 min on 32 vCPUs (Intel Xeon).", "Together these used 4.2 vCPU-hours."]}}